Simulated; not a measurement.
{"series": "Adsorption of the chlorosilanes on α-cristobalite SiO₂(101) with 4.9 Si–CH₃ per nm²", "what_changes": "the number of Cl", "about": "These values are gathered from the members' own records, and the series may have further members that aren't given here. A pair of members is compared in the methods that have both. The methods disagree on it if two put it in opposite orders, each by more than any stated margin, and it's otherwise too close to tell if one is within that margin. Signs are counted likewise. A percentage is null where the mean size is within the margin. Agreement between methods doesn't show that they're right.", "quantities": [{"quantity": "adsorption energy, in eV", "methods_and_checks": ["Plane-wave PAW DFT, with one adsorbate in a periodic slab's cell. A learned potential proposed the poses, r²SCAN+rVV10 relaxed the best, and the other functionals took its lowest structure, which they relaxed again on metals and left as it was elsewhere, so another form may be lower in them. Each value is for the lowest structure found in which the adsorbate stays whole, counted from the clean slab and the free adsorbate, and is negative for binding. A member that reacted in every start, or in effect in its lowest structure, is missing. Reactions weren't searched for and no barrier was calculated, so a member with no remark on a lower product may be only metastable too. Members can also differ in their cell, as each one's coverage shows, and unlike surfaces in their slab's thickness and in how fully they're ended."], "members": [{"member": "SiH4", "note": "0.6 per nm²; no bond to the surface; its class is unchecked against measurements", "r²SCAN+rVV10": -0.16, "rev-vdW-DF2": -0.15, "RPBE-D3": -0.19, "HSE06-D3": -0.22, "ωB97M-V": -0.2}, {"member": "SiHCl3", "note": "0.6 per nm²; no bond to the surface; its class is unchecked against measurements", "r²SCAN+rVV10": -0.32, "rev-vdW-DF2": -0.3, "RPBE-D3": -0.36, "HSE06-D3": -0.44, "ωB97M-V": -0.37}, {"member": "SiCl4", "note": "0.6 per nm²; no bond to the surface; its class is unchecked against measurements", "r²SCAN+rVV10": -0.29, "rev-vdW-DF2": -0.25, "RPBE-D3": -0.31, "HSE06-D3": -0.37, "ωB97M-V": -0.35}], "agreement": {"margin": 0.05, "all methods": {"on_each_member's_sign": {"agree": 3, "disagree": 0}, "on_each_pair's_order": {"agree": 2, "disagree": 0, "too_close_to_tell": 1}}, "rev-vdW-DF2 against r²SCAN+rVV10": {"on_each_member's_sign": {"agree": 3, "disagree": 0}, "on_each_pair's_order": {"agree": 2, "disagree": 0, "too_close_to_tell": 1}, "mean_difference": 0.0233, "mean_absolute_difference_as_percent_of_the_mean_size": 9.1, "mean_absolute_difference_in_changes_between_members_as_percent_of_their_mean_size": 18.7}, "RPBE-D3 against r²SCAN+rVV10": {"on_each_member's_sign": {"agree": 3, "disagree": 0}, "on_each_pair's_order": {"agree": 2, "disagree": 0, "too_close_to_tell": 1}, "mean_difference": -0.03, "mean_absolute_difference_as_percent_of_the_mean_size": 11.7, "mean_absolute_difference_in_changes_between_members_as_percent_of_their_mean_size": 12.5}, "HSE06-D3 against r²SCAN+rVV10": {"on_each_member's_sign": {"agree": 3, "disagree": 0}, "on_each_pair's_order": {"agree": 2, "disagree": 0, "too_close_to_tell": 1}, "mean_difference": -0.0867, "mean_absolute_difference_as_percent_of_the_mean_size": 33.8, "mean_absolute_difference_in_changes_between_members_as_percent_of_their_mean_size": 37.5}, "ωB97M-V against r²SCAN+rVV10": {"on_each_member's_sign": {"agree": 3, "disagree": 0}, "on_each_pair's_order": {"agree": 2, "disagree": 0, "too_close_to_tell": 1}, "mean_difference": -0.05, "mean_absolute_difference_as_percent_of_the_mean_size": 19.5, "mean_absolute_difference_in_changes_between_members_as_percent_of_their_mean_size": 12.5}}}]}